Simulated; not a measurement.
{"subject": "Diffusion of the Si interstitial along the (114)[1-10] symmetric tilt boundary of WSi2 (C11b)", "series": ["Interstitials diffusing along the (114)[1-10] symmetric tilt boundary of WSi2 (C11b), in which the moving element changes", "Diffusion of the Si interstitial along grain boundaries of WSi2 (C11b), in which the boundary changes"], "method": "Plane-wave PAW r²SCAN, at a cutoff of 330 eV, with no spin–orbit coupling, zero-point energy, tunnelling or entropy. The periodic cell has 144 sites and one defect, 9.1 Å from its images. Its size is fixed, as are the atoms at its second boundary, 12.0 Å away. The perfect crystal's cell has 81 sites, and meshes that are about as dense. The perfect crystal's lowest form was also relaxed in r²SCAN in a cell of 432 sites. That changes its lowest energy by -0.65 eV in r²SCAN, -0.46 eV in PBEsol and -0.41 eV in RPBE, and the segregation energies count from there. The perfect crystal's barriers are still the smaller cell's. A learned potential proposed the defect's forms and the hops between them, some of several atoms at once, within about 4.5 Å of the boundary. An optimiser of ours then relaxed on r²SCAN's forces the forms that might be lowest, and the forms and saddles of the lowest routes, aiming at 0.03 eV/Å, on 4 k-points and with a Gaussian smearing of 0.25 eV. Those runs had no spin. Each relaxed hop was traced from end to end, in steps that move no atom by more than about 1 Å, so a short one may have no points but its ends and its top. No frequencies were calculated. Each energy is a single point on 29 k-points, with a search for lower electronic states, extrapolated from a smearing of 0.15 eV. There the program solves a few k-points and interpolates to the rest, and the search's trials take a coarser mesh. The other methods are such single points on r²SCAN's deciding structures, on 29 k-points, scaled to their own volume of WSi2: PBEsol (330 eV, lengths × 0.9988) and RPBE (330 eV, lengths × 1.011). Lengths, charges and moments are r²SCAN's. A route is a chain of hops that carries the defect on without end, at least partly along the named direction, and its migration barrier is its highest point over that defect's lowest form. Forms with Si on the other element's site, beside an extra atom of that, were sought too, and a barrier counts from one if it's lowest. Hops to them weren't sought systematically, though any that turned up count, and that atom wasn't followed away. The clean boundary has the crystal's composition, and a strongly bound defect may mean that a real one doesn't. Each migration barrier counts from the lowest state in its own cell, so where the boundary binds the mover it can have a higher one than the crystal and still carry more.", "known_errors": "In random cases without a gap, a second search, twice as hard and on another potential, changed the easiest direction's value by 0.03 eV on average (2% of the mean value), and by over 0.1 eV in 4 of 32, and the other direction's by 0.02 eV on average (1% of the mean value), and by over 0.1 eV in 3 of 32. In tests, mostly of metals' grain boundaries, a new search in a cell of about twice the area changed the easiest direction's value by 0.15 eV on average (8% of the mean value), and by over 0.1 eV in 7 of 12, and the other direction's by 0.13 eV on average (6% of the mean value), and by over 0.1 eV in 3 of 11. One ordered boundary or interface at 0 K isn't a real one, which is more disordered and has many routes. In MoSi2 and WSi2 a defect's energy can converge slowly with the cell's size. So a weak binding's sign may differ at a lower coverage. ", "lab_check": "Too few measurements could be compared to pass or fail our migration barriers in conducting compounds. The mean error of r²SCAN was 1.56 eV for 3 loosely measured activation energies of guests in films of TiN (205% of their size, with all of ours too high). Such measurements disagree widely, and a film may have open gaps between its grains.", "clean_boundary": {"method": "r²SCAN", "crystal": "C11b", "disorientation_deg": 81.48, "energy_J_m2": 2.038, "excess_volume_A": 0.17, "work_of_separation_J_m2": 3.56, "roomiest_hole_radius_A": 2.04, "roomiest_hole_radius_in_the_bulk_A": 1.74, "repeat_in_coincidence_cells": 1, "found_by": "A search of 1,028 trials on interatomic potentials, ranked by the learned PET-MAD, varied the grains' slide, the boundary's number of atoms and its repeat, at the crystal's composition. r²SCAN relaxed the lowest candidates, and this is the lowest of those that ended soundly, or the simplest that ties with it. Another form lies within 3% of its energy."}, "doubts": ["Some of these results are doubtful; see the notes after them."], "in_the_perfect_crystal": [{"defect": "the Si interstitial", "searched": {"PET-MAD": {"starts": 91, "forms": 2, "paths": 101}, "r²SCAN": {"forms": 1, "paths": 1, "further_tops_looked_at": 4}}, "forms": [{"form": "A", "atoms_between_sites": ["Si"], "Si_atom_farthest_off_a_site": {"neighbours_A": {"Si": [2.17, 2.17, 2.17, 2.17], "W": [2.53, 2.53, 2.53, 2.53]}, "next_atom_beyond_those_A": 3.62, "Voronoi_volume_A3": 10.6, "from_the_nearest_Si_site_A": 1.74}, "host_atoms_well_off_their_sites": 1, "over_the_lowest_form_eV": {"r²SCAN": 0.0}}], "main_hops": [{"hop": 1, "between_forms": ["A", "A"], "atoms_that_move_A": [["Si", 1.36], ["Si", 1.36]], "Si_at_the_top": {"neighbours_A": {"Si": [2.22, 2.23, 2.23, 2.34], "W": [2.41, 2.41, 2.52]}, "next_atom_beyond_those_A": 3.05, "Voronoi_volume_A3": 11.7}, "top_over_its_two_ends_eV": {"r²SCAN": [0.44, 0.44]}, "top_over_the_lowest_form_eV": {"r²SCAN": 0.44}}], "lowest_route_in_any_direction": {"hops_in_a_repeat": 1, "repeat_A": 3.21, "highest_hop": 1, "migration_barrier_eV": {"r²SCAN": 0.44, "PBEsol": 0.43, "RPBE": 0.4}}}], "at_the_boundary": [{"defect": "the Si interstitial", "searched": {"PET-MAD": {"starts": 317, "forms": 21, "paths": 137}, "r²SCAN": {"forms": 6, "paths": 7, "further_tops_looked_at": 9}}, "forms": [{"form": "A", "atoms_between_sites": ["Si", "Si", "Si"], "Si_atom_farthest_off_a_site": {"height_A": 0.02, "neighbours_A": {"Si": [2.3, 2.41, 2.42], "W": [2.54, 2.55, 2.55, 2.68, 2.84]}, "next_atom_beyond_those_A": 3.15, "Voronoi_volume_A3": 13.8, "from_the_nearest_Si_site_A": 1.44, "Bader_charge_e": -0.25}, "host_atoms_well_off_their_sites": 3, "over_the_lowest_form_eV": {"r²SCAN": 0.0}}, {"form": "B", "atoms_between_sites": ["Si", "Si", "Si", "Si", "Si"], "Si_atom_farthest_off_a_site": {"height_A": 0.8, "neighbours_A": {"Si": [2.33, 2.37, 2.43, 2.53, 2.85, 2.87], "W": [2.5, 2.56, 2.57, 3.06]}, "next_atom_beyond_those_A": 3.59, "Voronoi_volume_A3": 13.3, "from_the_nearest_Si_site_A": 1.52}, "host_atoms_well_off_their_sites": 4, "over_the_lowest_form_eV": {"r²SCAN": 0.1}}, {"form": "C", "atoms_between_sites": ["Si", "Si"], "Si_atom_farthest_off_a_site": {"height_A": 0.47, "neighbours_A": {"Si": [2.12, 2.35, 2.37, 2.72], "W": [2.38, 2.44, 2.5]}, "next_atom_beyond_those_A": 2.94, "Voronoi_volume_A3": 12.5, "from_the_nearest_Si_site_A": 1.49, "Bader_charge_e": 0.28}, "host_atoms_well_off_their_sites": 2, "over_the_lowest_form_eV": {"r²SCAN": 0.16}}, {"form": "D", "atoms_between_sites": ["Si", "Si", "Si", "Si"], "Si_atom_farthest_off_a_site": {"height_A": 0.82, "neighbours_A": {"Si": [2.35, 2.35, 2.43, 2.57, 2.79, 2.89], "W": [2.49, 2.55, 2.61, 3.04]}, "next_atom_beyond_those_A": 3.55, "Voronoi_volume_A3": 13.4, "from_the_nearest_Si_site_A": 1.52, "Bader_charge_e": -0.11}, "host_atoms_well_off_their_sites": 4, "over_the_lowest_form_eV": {"r²SCAN": 0.17}}, {"form": "E", "atoms_between_sites": ["Si"], "Si_atom_farthest_off_a_site": {"height_A": 0.16, "neighbours_A": {"Si": [2.21, 2.23, 2.29, 2.45, 2.51, 2.55], "W": [2.43, 2.59, 2.7]}, "next_atom_beyond_those_A": 3.28, "Voronoi_volume_A3": 11.5, "from_the_nearest_Si_site_A": 1.88}, "host_atoms_well_off_their_sites": 1, "over_the_lowest_form_eV": {"r²SCAN": 0.44}}, {"form": "F", "atoms_between_sites": ["Si", "Si"], "Si_atom_farthest_off_a_site": {"height_A": 0.38, "neighbours_A": {"Si": [2.26, 2.27, 2.31, 2.41, 2.52], "W": [2.36, 2.64]}, "next_atom_beyond_those_A": 2.92, "Voronoi_volume_A3": 12.5, "from_the_nearest_Si_site_A": 1.56, "Bader_charge_e": -0.46}, "host_atoms_well_off_their_sites": 2, "over_the_lowest_form_eV": {"r²SCAN": 0.49}}], "main_hops": [{"hop": 1, "between_forms": ["A", "B"], "atoms_that_move_A": [["Si", 1.18]], "Si_at_the_top": {"height_A": 0.53, "neighbours_A": {"Si": [2.25, 2.28, 2.77], "W": [2.43, 2.54, 2.55]}, "next_atom_beyond_those_A": 2.86, "Voronoi_volume_A3": 14.4}, "top_over_its_two_ends_eV": {"r²SCAN": [0.27, 0.17]}, "top_over_the_lowest_form_eV": {"r²SCAN": 0.27}}, {"hop": 2, "between_forms": ["A", "C"], "atoms_that_move_A": [["Si", 1.25]], "Si_at_the_top": {"height_A": 1.26, "neighbours_A": {"Si": [2.16, 2.43, 2.64, 2.67, 2.77], "W": [2.38, 2.48, 2.77]}, "next_atom_beyond_those_A": 3.1, "Voronoi_volume_A3": 13.6}, "top_over_its_two_ends_eV": {"r²SCAN": [0.28, 0.11]}, "top_over_the_lowest_form_eV": {"r²SCAN": 0.28}}, {"hop": 3, "between_forms": ["B", "A"], "atoms_that_move_A": [["Si", 1.22], ["Si", 1.2]], "Si_at_the_top": {"height_A": 1.23, "neighbours_A": {"Si": [2.17, 2.4, 2.6, 2.61, 2.84], "W": [2.39, 2.5, 2.74]}, "next_atom_beyond_those_A": 3.16, "Voronoi_volume_A3": 13.4}, "top_over_its_two_ends_eV": {"r²SCAN": [0.19, 0.29]}, "top_over_the_lowest_form_eV": {"r²SCAN": 0.29}}, {"hop": 4, "between_forms": ["C", "F"], "atoms_that_move_A": [["Si", 1.34], ["Si", 1.09]], "Si_at_the_top": {"height_A": 0.44, "neighbours_A": {"Si": [2.19, 2.29, 2.36, 2.63, 2.76], "W": [2.29, 2.53]}, "next_atom_beyond_those_A": 2.86, "Voronoi_volume_A3": 12.5, "Bader_charge_e": -0.38}, "top_over_its_two_ends_eV": {"r²SCAN": [0.5, 0.18]}, "top_over_the_lowest_form_eV": {"r²SCAN": 0.67}}, {"hop": 5, "between_forms": ["A", "F"], "atoms_that_move_A": [["Si", 2.52], ["Si", 1.63], ["Si", 1.31], ["Si", 1.16], ["Si", 1.02]], "Si_at_the_top": {"height_A": 0.08, "neighbours_A": {"Si": [2.22, 2.37, 2.4, 2.75], "W": [2.25, 2.27, 2.51]}, "next_atom_beyond_those_A": 2.88, "Voronoi_volume_A3": 12.1, "Bader_charge_e": 0.39}, "top_over_its_two_ends_eV": {"r²SCAN": [1.37, 0.88]}, "top_over_the_lowest_form_eV": {"r²SCAN": 1.37}}], "lowest_route_along_[1-10]": {"hops_in_a_repeat": 2, "repeat_A": {"[1-10]": 4.54, "[22-1]": 0.0}, "highest_hop": 3, "migration_barrier_eV": {"r²SCAN": 0.29, "PBEsol": 0.24, "RPBE": 0.23}}, "lowest_route_along_[22-1]": {"hops_in_a_repeat": 3, "repeat_A": {"[1-10]": 2.27, "[22-1]": 5.99}, "highest_hop": 5, "migration_barrier_eV": {"r²SCAN": 1.37, "PBEsol": 1.33, "RPBE": 1.18}}}], "result": {"in the perfect crystal": {"migration_barrier_eV": {"r²SCAN": 0.44, "PBEsol": 0.43, "RPBE": 0.4}}, "along [1-10]": {"migration_barrier_eV": {"r²SCAN": 0.29, "PBEsol": 0.24, "RPBE": 0.23}}, "along [22-1]": {"migration_barrier_eV": {"r²SCAN": 1.37, "PBEsol": 1.33, "RPBE": 1.18}}, "segregation_energy_eV_negative_if_bound": {"r²SCAN": -3.61, "PBEsol": -3.67, "RPBE": -3.47}, "easiest_top_over_the_lowest_state_in_the_perfect_crystal_eV": {"r²SCAN": -3.32, "PBEsol": -3.43, "RPBE": -3.24}, "easiest_direction_less_the_perfect_crystal_eV": {"r²SCAN": -0.15, "PBEsol": -0.19, "RPBE": -0.17}, "agreement": "The methods agree on the sign. In r²SCAN, PBEsol and RPBE the migration barrier is lower along the boundary. They span 0.04 eV, or 21% of the largest.", "with_the_segregation_energy_counted": {"about": "That difference plus the segregation energy is the change in the activation energy of the flux that this defect carries, while it's dilute and in equilibrium with the perfect crystal. A strongly bound one soon fills its sites, and then gains less. Another defect may carry more.", "easiest_direction_less_the_perfect_crystal_eV": {"r²SCAN": -3.76, "PBEsol": -3.86, "RPBE": -3.65}, "agreement": "The methods agree on the sign. In r²SCAN, PBEsol and RPBE that flux has a lower activation energy along the boundary. They span 0.21 eV, or 5% of the largest."}, "log10_rates": {"about": "The common logarithm of (kT/h) exp(−E/kT), per second, with that migration barrier as E. The prefactor is assumed, and entropies and correlation are left out, so it may be off by a few powers of ten. It's for a defect that is already there.", "at_100_C": {"easiest direction": {"r²SCAN": 9.0, "PBEsol": 9.6, "RPBE": 9.8, "spread": 0.8}, "perfect crystal": {"r²SCAN": 6.9, "PBEsol": 7.1, "RPBE": 7.5, "spread": 0.6}}, "at_400_C": {"easiest direction": {"r²SCAN": 11.0, "PBEsol": 11.4, "RPBE": 11.4, "spread": 0.4}, "perfect crystal": {"r²SCAN": 9.9, "PBEsol": 9.9, "RPBE": 10.2, "spread": 0.3}}}}, "structures": {"of": "the Si interstitial, at the boundary, relaxed in r²SCAN", "cell_A": [[6.8128, -5.9878, 0.0], [6.8128, 5.9878, 0.0], [0.0, 0.0, 24.0096]], "boundary_at_z_A": 12.0, "symbols": "W W W W W W Si Si Si Si Si Si Si Si Si Si Si Si Si Si Si Si Si Si W W W W W W W W W W W W W W W W W W W W W W W W W W W W W W W W W W W W W W W W W W Si Si Si Si Si Si Si Si Si Si Si Si Si Si Si Si Si Si Si Si Si Si Si Si Si Si Si Si Si Si Si Si Si Si Si Si Si Si Si Si Si Si Si Si Si Si Si Si Si Si Si Si Si Si Si Si Si Si Si Si Si Si Si Si Si Si Si Si Si Si Si Si Si Si Si Si Si Si Si", "lowest_form_A": [[0.14, 4.98, 0.59], [4.12, 0.9, 22.95], [4.68, 4.98, 0.59], [8.66, 0.9, 22.95], [9.22, 4.98, 0.59], [13.2, 0.9, 22.95], [0.85, 2.56, 0.21], [2.73, 1.5, 1.09], [2.54, 4.21, 1.71], [1.9, 0.11, 22.13], [-0.33, 3.46, 22.42], [2.28, 4.47, 23.36], [5.39, 2.56, 0.21], [7.27, 1.5, 1.09], [7.08, 4.21, 1.71], [6.44, 0.11, 22.13], [4.22, 3.46, 22.42], [6.82, 4.47, 23.36], [9.93, 2.56, 0.21], [11.82, 1.5, 1.09], [11.62, 4.21, 1.71], [10.98, 0.11, 22.13], [8.76, 3.46, 22.42], [11.36, 4.47, 23.36], [0.39, 0.75, 2.11], [2.6, 2.47, 3.56], [0.35, 4.19, 5.05], [-1.92, 5.91, 6.51], [2.63, 1.63, 8.0], [0.32, 3.35, 9.48], [-1.81, 5.1, 10.93], [2.09, 1.14, 12.64], [1.86, 5.25, 14.14], [-0.36, 3.52, 15.61], [1.92, 1.8, 17.1], [4.19, 0.08, 18.56], [-0.35, 4.35, 20.05], [1.96, 2.64, 21.51], [4.94, 0.75, 2.11], [7.14, 2.47, 3.56], [4.89, 4.18, 5.04], [2.62, 5.91, 6.51], [7.15, 1.63, 8.0], [4.85, 3.37, 9.45], [2.72, 5.08, 10.9], [6.67, 0.98, 12.63], [6.48, 5.26, 14.13], [4.21, 3.5, 15.6], [6.47, 1.79, 17.11], [8.74, 0.08, 18.55], [4.19, 4.36, 20.04], [6.5, 2.64, 21.51], [9.48, 0.75, 2.11], [11.69, 2.47, 3.56], [9.43, 4.18, 5.05], [7.16, 5.91, 6.51], [11.71, 1.64, 7.99], [9.39, 3.35, 9.46], [7.24, 5.07, 10.88], [11.14, 1.04, 12.64], [10.98, 5.24, 14.18], [8.75, 3.52, 15.62], [11.01, 1.79, 17.08], [13.28, 0.08, 18.55], [8.74, 4.35, 20.05], [11.04, 2.64, 21.51], [0.29, 3.31, 2.58], [0.35, 5.89, 3.06], [2.62, 5.05, 4.08], [0.34, 1.62, 4.53], [2.62, 0.76, 5.54], [2.62, 3.33, 6.01], [0.35, 2.48, 7.02], [0.34, 5.07, 7.51], [2.59, 4.22, 8.47], [0.39, 0.78, 8.93], [0.38, 5.89, 10.09], [2.63, 2.49, 10.36], [-0.05, 1.45, 11.32], [1.11, 3.47, 11.94], [-0.48, 4.47, 13.18], [-0.3, 1.8, 13.7], [1.92, 0.1, 15.13], [-0.36, 0.94, 16.12], [1.93, 4.38, 16.58], [-0.35, 5.22, 17.6], [-0.35, 2.64, 18.08], [1.92, 3.49, 19.09], [1.92, 0.91, 19.58], [-0.33, 1.76, 20.54], [1.91, 5.22, 20.99], [4.83, 3.3, 2.58], [4.89, 5.89, 3.06], [7.16, 5.05, 4.08], [4.88, 1.62, 4.53], [7.15, 0.76, 5.54], [7.16, 3.33, 6.01], [4.88, 2.49, 7.02], [4.89, 5.07, 7.48], [7.15, 4.21, 8.46], [4.9, 0.76, 8.94], [4.91, 5.93, 9.92], [7.07, 2.52, 10.38], [4.68, 1.6, 11.32], [6.92, 3.35, 12.58], [4.99, 4.66, 11.98], [4.42, 1.66, 13.74], [6.47, 2.66, 14.76], [6.48, 0.08, 15.14], [4.18, 0.93, 16.15], [6.47, 4.38, 16.59], [4.2, 5.22, 17.57], [4.19, 2.66, 18.06], [6.47, 3.49, 19.09], [6.47, 0.91, 19.58], [4.21, 1.76, 20.53], [6.45, 5.22, 20.99], [9.38, 3.31, 2.58], [9.44, 5.89, 3.06], [11.7, 5.05, 4.08], [9.42, 1.62, 4.53], [11.7, 0.76, 5.53], [11.7, 3.34, 6.02], [9.43, 2.5, 7.03], [9.43, 5.07, 7.52], [11.68, 4.23, 8.5], [9.43, 0.78, 8.94], [9.5, 5.88, 10.12], [11.66, 2.55, 10.39], [9.1, 1.51, 11.31], [10.58, 3.44, 12.25], [8.78, 4.64, 13.08], [8.86, 1.76, 13.72], [11.05, 2.66, 14.65], [11.0, 0.04, 15.03], [8.76, 0.94, 16.13], [11.01, 4.36, 16.6], [8.74, 5.22, 17.6], [8.74, 2.65, 18.07], [11.01, 3.49, 19.08], [11.01, 0.92, 19.56], [8.75, 1.76, 20.53], [10.99, 5.22, 21.0], [1.85, 2.64, 14.73], [3.27, 3.54, 13.03]], "top_of_the_easiest_route_A": [[0.14, 4.98, 0.59], [4.12, 0.9, 22.95], [4.68, 4.98, 0.59], [8.66, 0.9, 22.95], [9.22, 4.98, 0.59], [13.2, 0.9, 22.95], [0.85, 2.56, 0.21], [2.73, 1.5, 1.09], [2.54, 4.21, 1.71], [1.9, 0.11, 22.13], [-0.33, 3.46, 22.42], [2.28, 4.47, 23.36], [5.39, 2.56, 0.21], [7.27, 1.5, 1.09], [7.08, 4.21, 1.71], [6.44, 0.11, 22.13], [4.22, 3.46, 22.42], [6.82, 4.47, 23.36], [9.93, 2.56, 0.21], [11.82, 1.5, 1.09], [11.62, 4.21, 1.71], [10.98, 0.11, 22.13], [8.76, 3.46, 22.42], [11.36, 4.47, 23.36], [0.4, 0.76, 2.11], [2.6, 2.48, 3.56], [0.35, 4.2, 5.05], [-1.92, 5.93, 6.52], [2.64, 1.67, 7.99], [0.32, 3.38, 9.49], [-1.87, 5.12, 10.91], [2.06, 1.07, 12.63], [1.87, 5.23, 14.19], [-0.34, 3.5, 15.61], [1.92, 1.77, 17.09], [4.19, 0.06, 18.56], [-0.35, 4.34, 20.05], [1.96, 2.63, 21.51], [4.94, 0.76, 2.11], [7.14, 2.48, 3.56], [4.89, 4.2, 5.04], [2.62, 5.93, 6.52], [7.16, 1.66, 8.02], [4.88, 3.41, 9.47], [2.75, 5.11, 10.92], [6.72, 1.03, 12.62], [6.41, 5.22, 14.11], [4.2, 3.48, 15.63], [6.45, 1.78, 17.1], [8.73, 0.06, 18.56], [4.19, 4.34, 20.05], [6.5, 2.63, 21.51], [9.48, 0.76, 2.11], [11.69, 2.48, 3.56], [9.43, 4.2, 5.04], [7.16, 5.93, 6.5], [11.71, 1.66, 7.98], [9.39, 3.38, 9.45], [7.29, 5.1, 10.85], [11.19, 0.96, 12.63], [11.0, 5.22, 14.16], [8.75, 3.48, 15.62], [11.02, 1.76, 17.11], [13.28, 0.06, 18.55], [8.73, 4.34, 20.05], [11.04, 2.63, 21.51], [0.29, 3.32, 2.58], [0.35, 5.9, 3.06], [2.62, 5.07, 4.08], [0.34, 1.63, 4.53], [2.62, 0.78, 5.53], [2.62, 3.36, 6.01], [0.35, 2.52, 7.03], [0.34, 5.09, 7.52], [2.6, 4.25, 8.49], [0.39, 0.81, 8.92], [0.4, 5.92, 10.12], [2.65, 2.52, 10.38], [-0.0, 1.5, 11.3], [1.34, 3.43, 12.1], [-0.36, 4.56, 13.15], [-0.25, 1.74, 13.71], [1.9, 0.0, 15.02], [-0.34, 0.91, 16.12], [1.92, 4.34, 16.61], [-0.35, 5.2, 17.6], [-0.34, 2.63, 18.08], [1.92, 3.47, 19.09], [1.92, 0.9, 19.57], [-0.33, 1.75, 20.54], [1.9, 5.21, 21.0], [4.84, 3.31, 2.58], [4.89, 5.9, 3.06], [7.16, 5.07, 4.08], [4.88, 1.63, 4.53], [7.16, 0.78, 5.55], [7.16, 3.35, 6.01], [4.9, 2.5, 7.01], [4.89, 5.09, 7.47], [7.15, 4.23, 8.46], [4.93, 0.8, 8.95], [4.9, 5.98, 9.92], [7.06, 2.56, 10.48], [4.73, 1.66, 11.33], [7.56, 3.44, 12.82], [5.17, 4.53, 11.82], [4.34, 1.68, 13.69], [6.43, 2.64, 14.71], [6.44, 0.08, 15.15], [4.16, 0.91, 16.14], [6.48, 4.36, 16.58], [4.19, 5.2, 17.6], [4.19, 2.62, 18.09], [6.46, 3.48, 19.08], [6.47, 0.9, 19.57], [4.21, 1.75, 20.54], [6.45, 5.21, 20.99], [9.38, 3.31, 2.58], [9.44, 5.9, 3.06], [11.7, 5.07, 4.08], [9.42, 1.63, 4.53], [11.7, 0.78, 5.53], [11.7, 3.36, 6.01], [9.42, 2.51, 7.02], [9.43, 5.09, 7.48], [11.68, 4.25, 8.49], [9.42, 0.8, 8.94], [9.51, 5.96, 9.96], [11.63, 2.56, 10.36], [9.2, 1.6, 11.31], [11.28, 3.34, 12.54], [9.44, 4.66, 12.06], [8.95, 1.68, 13.74], [11.02, 2.62, 14.76], [11.01, 0.02, 15.09], [8.73, 0.92, 16.15], [11.0, 4.35, 16.6], [8.73, 5.2, 17.58], [8.74, 2.64, 18.06], [11.0, 3.47, 19.09], [11.01, 0.9, 19.58], [8.75, 1.76, 20.53], [10.99, 5.21, 21.0], [1.91, 2.62, 14.68], [3.63, 3.93, 13.23]]}, "notes_on_the_results": {"doubts": ["For the Si interstitial, at the boundary: its highest hop along [22-1] moves 5 atoms at once, by 7.6 Å in all, in a cell only 9.1 Å wide, so its barrier may depend on that width."]}, "run_times": ["search for forms and paths on the learned potential PET-MAD (145 atoms): 3,641 s on 16 vCPUs (AMD EPYC).", "r²SCAN relaxations of forms, paths and saddles in the DFT code, 17 runs (82 to 145 atoms): 151 to 966 s each on 8 vCPUs (AMD EPYC, Intel Xeon).", "search for forms and paths on the learned potential PET-MAD, 8 runs (82 to 145 atoms): 2 to 549 s each on 8 vCPUs (AMD EPYC, Intel Xeon).", "r²SCAN single point, with a search for lower electronic states, in the DFT code, 12 runs (144 to 145 atoms): 19 to 27 s each on one H200.", "PBEsol stresses of the perfect crystal, for its lattice, in the DFT code (3 atoms): 22 s on 16 vCPUs (AMD EPYC).", "PBEsol single point, with a search for lower electronic states, in the DFT code, 5 runs (144 to 145 atoms): 16 to 25 s each on one H200.", "RPBE stresses of the perfect crystal, for its lattice, in the DFT code (3 atoms): 25 s on 16 vCPUs (AMD EPYC).", "RPBE single point, with a search for lower electronic states, in the DFT code, 4 runs (145 atoms): 15 to 21 s each on one H200.", "RPBE single point, with a search for lower electronic states, in the DFT code, 3 runs (144 to 433 atoms): 20 to 31 s each on one H100.", "r²SCAN single point, with a search for lower electronic states, in the DFT code, 4 runs (81 to 82 atoms): 164 to 276 s each on 8 vCPUs (AMD EPYC).", "PBEsol single point, with a search for lower electronic states, in the DFT code, 4 runs (81 to 82 atoms): 87 to 134 s each on 8 vCPUs (AMD EPYC, Intel Xeon).", "RPBE single point, with a search for lower electronic states, in the DFT code, 4 runs (81 to 82 atoms): 87 to 156 s each on 8 vCPUs (AMD EPYC).", "r²SCAN relaxation (82 atoms): 42 s on 8 vCPUs (AMD EPYC).", "r²SCAN relaxation (433 atoms): 20 s on one H100.", "r²SCAN single point, with a search for lower electronic states, in the DFT code, 2 runs (432 to 433 atoms): 40 to 51 s each on one H100.", "PBEsol single point, with a search for lower electronic states, in the DFT code, 2 runs (432 to 433 atoms): 28 to 29 s each on one H100."]}